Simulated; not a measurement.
{"formula": "Ti2Ir3Sn2", "space_group": "R3m", "property": "a calculation that gave no result", "of": {"calculation": "magnetocrystalline anisotropy", "settings": {"functional": "r2SCAN", "self-consistent": false}}, "method": {"name": "magnetocrystalline anisotropy, for the crystal as relaxed in r²SCAN", "program": "dft"}, "notes": ["The remaining notes are on the crystal's structure and ground state.", "The magnetic orders were compared without spin–orbit coupling, which is strong on Ir, and can change which is lowest."], "caution": "The crystal's structure or ground state is in some doubt; see the notes after the results.", "structure": {"cell": {"a": 4.414, "c": 21.591}, "sites": [["Ti", "3a", 0, 0, 0], ["Ti", "3a", 0, 0, 0.4929], ["Ir", "3a", 0, 0, 0.1238], ["Ir", "3a", 0, 0, 0.6197], ["Ir", "3a", 0, 0, 0.8697], ["Sn", "3a", 0, 0, 0.2532], ["Sn", "3a", 0, 0, 0.742]], "relaxed_in": "r²SCAN", "starting_structure": "a guess, made by putting other elements into another crystal's structure, and relaxing or resizing it with learned potentials"}, "ground_state": {"method": "r²SCAN", "program": "dft", "energy_above_hull_meV_per_atom": 44, "magnetic_order": "ferromagnetic"}, "notes_on_the_results": {"notes": ["The anisotropy is not settled, since the spins' response to spin–orbit coupling could not be solved.", "The remaining notes are on the crystal's structure and ground state.", "DFT often gives a metal weak moments that the real one lacks, so this one's may not be real."]}, "run_times": {"this_calculation": ["r²SCAN single point with force-theorem magnetic anisotropy, stopped by an error (7 atoms, 392 k-points, spin-polarised): 55 s on 16 vCPUs (AMD EPYC)."]}}